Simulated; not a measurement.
{"formula": "SrCaAs2O7", "space_group": "P-1", "property": "effective masses", "method": {"name": "r²SCAN without spin–orbit coupling or phonons, as the bare bands' conductivity masses, averaged over each edge's carriers at 300 K", "program": "The DFT code and BoltzTraP2 26.3.1", "known_error": "We have no test on bands as narrow as its holes', whose masses depend strongly on the functional, and whose real carriers often hop as small polarons, while in our tests the electrons' masses of 12 semiconductors were 8% off HSE06's."}, "notes": ["A carrier's mass is the harmonic mean over directions.", "The distance to the next band is the least at one k-point, among the states within 0.1 eV of the edge.", "Coordinates of k are in the reciprocal axes of the conventional cell.", "The remaining notes are on the crystal's structure and ground state.", "The gap in r²SCAN is typically 20 to 30% too narrow, by our tests."], "structure": {"cell": {"a": 5.889, "b": 7.173, "c": 7.551, "alpha": 101.58, "beta": 90.12, "gamma": 98.6}, "sites": [["Sr", "2i", 0.1839, 0.2727, 0.4383], ["Ca", "2i", 0.186, 0.1734, 0.9], ["As", "2i", 0.2939, 0.6725, 0.8793], ["As", "2i", 0.3156, 0.7773, 0.3204], ["O", "2i", 0.0965, 0.82, 0.8732], ["O", "2i", 0.1081, 0.9141, 0.3217], ["O", "2i", 0.212, 0.4489, 0.7672], ["O", "2i", 0.2567, 0.6302, 0.4643], ["O", "2i", 0.292, 0.6241, 0.1018], ["O", "2i", 0.4147, 0.1096, 0.6584], ["O", "2i", 0.4385, 0.2263, 0.1494]], "relaxed_in": "r²SCAN", "starting_structure": "a guess, made by putting other elements into another crystal's structure, and relaxing or resizing it with learned potentials"}, "values": {"electron_mass_mₑ": 0.5, "electron_masses_by_direction_mₑ": {"at 4° from the normal to the ab plane": 0.47, "at 18° from a": 0.49, "at 16° from [110]": 0.55}, "electron_density_of_states_mass_mₑ": 0.49, "effective_density_of_conduction_states_at_300_K_per_cm3": 8.7e+18, "conduction_bottom_at": "Γ", "distance_to_the_next_conduction_band_eV": 1.35, "hole_mass_mₑ": 16, "hole_masses_by_direction_mₑ": {"at 25° from [011]": 7.8, "at 10° from [11−1]": 28, "at 19° from [101]": 38}, "hole_density_of_states_mass_mₑ": 15, "effective_density_of_valence_states_at_300_K_per_cm3": 1.5e+21, "valence_top_at": "near k = (−0.43, 0.1, 0.08)", "distance_to_the_next_valence_band_eV": 0.01}, "ground_state": {"method": "r²SCAN", "program": "dft", "energy_above_hull_meV_per_atom": 0, "magnetic_order": "none"}, "run_times": {"this_property": ["r²SCAN single point with band energies, 5 runs (22 atoms, 36 k-points): from 15 s (bands at 195 k-points) to 27 s (bands at 99 k-points) on 16 vCPUs (AMD EPYC), summing to 1.9 min.", "r²SCAN single point with band energies (22 atoms, 36 k-points, bands at 1 k-point): 19 s on 4 vCPUs (AMD EPYC).", "BoltzTraP2, band interpolation and Boltzmann transport (22 atoms, 8 bands, 562 irreducible k-points): 10 s on 4 vCPUs (AMD EPYC).", "Together these used 32 vCPU-minutes."]}}